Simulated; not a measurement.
{"material": "I-42d ZnSnP₂(100) on Cmce Bi₂TeO₆(010)", "family": "junctions of semiconductors and insulators", "design": {"substrate": "Bi2TeO6", "film": "ZnSnP2", "fit": 1}, "method": "One abrupt interface between two stoichiometric slabs in vacuum, at 0 K, with the film strained to the substrate. Indices are on the axes of each space group's standard setting. Each crystal was relaxed beforehand in r²SCAN+rVV10 in VASP. The learned potential PET-MAD ranked its faces and endings, and with D3 chose the arrangement, and but for magnetic metals and some other magnets set the film's thinning and inner displacements and each slab's far face, which DFT holds as they are. r²SCAN+rVV10 in our DFT code (PAW, 480 eV, dipole correction) relaxed up to 6 Å on each side of the interface, and the same atoms of each slab alone, for up to three pairs of endings. The values are those of the pair with the highest work of separation less the cost of its two cuts, which is the potential's less what the bare slabs gain in DFT. Band edges are those of the unstrained bulk crystals in HSE06, plus any spin–orbit shift from r²SCAN in VASP, lined up by the atoms' potentials in each slab's middle, and followed to the interface along any field there.", "check_against_measurements": {"summary": "The valence offsets were compared with published measurements on 103 pairs, whatever face was measured, and the conduction offsets on 40, many of them derived from measured gaps. They were 0.91 and 0.93 eV off (root mean square). Half of the valence offsets were within 0.38 eV, but 19 missed by over 1 eV, and the worst by 3.9 eV. Sorted afterwards, those with a face that is said to be made neutral by a partly filled plane, or with a warning of a field, did no better than predicting no change, and those with a gap of over 6 eV were about 1.2 eV off. The work and the dipole are unchecked. About a fifth of the library was added after this comparison: most of its magnets, ordered alloys and semimetals, every crystal of over 24 atoms, and those with Pr, Nd or a noble gas.", "properties": {"valence offset": {"bar": "missed, with a mean error in a change of 0.92 eV, against a bar of 0.35 and 1.76 for predicting no change", "least_change_taken_as_resolved": "0.95 eV"}, "conduction offset": {"bar": "missed, with a mean error in a change of 0.70 eV, against a bar of 0.35 and 1.42 for predicting no change", "least_change_taken_as_resolved": "0.95 eV"}}}, "warnings": ["Nothing tests how far the two crystals would react in time, or whether this interface could be grown. Other faces, endings or oxygen contents can give very different values."], "caution": "Some of these results are doubtful; see the notes after them.", "substrate": {"formula": "Bi2TeO6", "space_group": "Cmce", "lattice_lengths_A": [5.362, 16.491, 5.373], "face": "(010)", "cells_in_the_ending": 1, "outer_planes_before_relaxing": "O₂, Bi₂ at 1.3 Å, O₂ at 2.3 Å (the cut goes through a plane of O₄, and leaves it partly filled, with O₂)", "on_the_relaxed_bare_face": "each element's outermost atom lies at a depth of 0.0 Å for O, 1.0 Å for Bi and 4.1 Å for Te", "hse06_gap_eV": 2.97, "r2scan_rvv10_gap_without_spin_orbit_coupling_eV": 2.15, "spin_orbit_coupling_included": true, "bare_ionisation_energy_eV": 8.17, "bare_electron_affinity_eV": 5.21}, "film": {"formula": "ZnSnP2", "space_group": "I-42d", "lattice_lengths_A": [5.631, 5.631, 11.285], "face": "(100)", "cells_in_the_ending": 1, "outer_planes_before_relaxing": "P₂, Zn₂Sn₂ at 1.5 Å, P₄ at 2.9 Å (the cut goes through a plane of P₄, and leaves it partly filled, with P₂)", "on_the_relaxed_bare_face": "each element's outermost atom lies at a depth of 0.0 Å for P, 1.5 Å for Sn and 1.7 Å for Zn", "note": "The lattice lengths are the unstrained crystal's, and the bare levels the strained film's.", "hse06_gap_eV": 1.72, "r2scan_rvv10_gap_without_spin_orbit_coupling_eV": 1.29, "spin_orbit_coupling_included": true, "bare_ionisation_energy_eV": 5.5, "bare_electron_affinity_eV": 3.78}, "fit": "1 cell of ZnSnP₂(100) on 2 of Bi₂TeO₆(010), with [010] along [100], in 57.6 Å² and 172 atoms; the film is strained by −4.8% and −4.8% in the plane and +4.8% along its normal", "values": {"valence_offset_eV": 2.42, "conduction_offset_eV": 1.17, "work_of_separation_J_per_m2": 1.63, "shortest_distance_across_A": 1.55, "interface_dipole_eV": -0.26, "alignment": "staggered (type II), with the lower conduction edge in Bi₂TeO₆ and the higher valence edge in ZnSnP₂"}, "standard_errors": {}, "definitions": {"valence_offset_eV": "The film's valence edge less the substrate's.", "conduction_offset_eV": "The film's conduction edge less the substrate's.", "work_of_separation_J_per_m2": "The energy to part the interface into two relaxed slabs, with the film still strained.", "shortest_distance_across_A": "The shortest distance between an atom of the substrate and one of the film.", "interface_dipole_eV": "How far joining raises the film's levels against the substrate's, from where a common vacuum level puts them."}, "search": ["the learned potential PET-MAD, with D3's dispersion, relaxed 32 placings, and has a work of separation of 1.71 J/m² for this one", "Bi₂TeO₆ ends, before relaxing and in one cell of its face, in O₂, Bi₂ at 1.3 Å, O₂ at 2.3 Å (the cut goes through a plane of O₄, and leaves it partly filled, with O₂)", "ZnSnP₂ ends, before relaxing and in one cell of its face, in P₂, Zn₂Sn₂ at 1.5 Å, P₄ at 2.9 Å (the cut goes through a plane of P₄, and leaves it partly filled, with P₂)"], "other_endings": [], "bonding": "shortest distance across 1.55 Å (P–O, the film's atom first); contacts within 1.17 times their covalent radii and 0.7 Å of both atoms' shortest: P–O 3.5 per nm² at 1.55–1.57 Å, Zn–O 3.5 per nm² at 1.98–2.03 Å, P–Bi 3.5 per nm² at 2.64–2.79 Å", "structure": {"cell_A": [[5.362, 0.0, 0.0], [0.0, 10.747, 0.0], [0.0, 0.0, 64.0]], "symbols": "O O Bi Bi O O O O Te Te O O O O Bi Bi O O O O Bi Bi O O O O Te Te O O O O Bi Bi O O O O Bi Bi O O O O Te Te O O O O Bi Bi O O O O Bi Bi O O O O Te Te O O O O Bi Bi O O O O Bi Bi O O O O Te Te O O O O Bi Bi O O O O Bi Bi O O O O Te Te O O O O Bi Bi O O P P Zn Zn Sn Sn P P P P Zn Zn Sn Sn P P P P Zn Zn Sn Sn P P P P Zn Zn Sn Sn P P P P Zn Zn Sn Sn P P P P Zn Zn Sn Sn P P P P Zn Zn Sn Sn P P P P Zn Zn Sn Sn P P", "substrate_atoms": 108, "positions_from_the_learned_potential_A": [[3.95, 1.72, 7.5], [1.27, 0.97, 7.51], [2.91, 0.31, 8.55], [0.22, 2.38, 8.56], [2.53, 2.12, 9.83], [5.21, 0.56, 9.83], [4.23, 3.77, 11.15], [1.54, 4.29, 11.15], [2.64, 2.68, 11.64], [5.32, 0.0, 11.64], [1.06, 1.59, 12.1], [3.74, 1.1, 12.1], [2.68, 3.08, 13.47], [5.36, 4.98, 13.47], [2.68, 5.32, 14.49], [5.36, 2.74, 14.49], [1.34, 4.03, 15.76], [4.02, 4.03, 15.76], [1.34, 1.34, 15.79], [4.02, 1.34, 15.79], [0.0, 0.05, 17.06], [2.68, 2.63, 17.06], [5.36, 2.29, 18.08], [2.68, 0.39, 18.08], [1.34, 4.03, 19.46], [4.02, 4.03, 19.46], [5.36, 2.69, 19.9], [2.68, 0.0, 19.9], [4.02, 1.34, 20.34], [1.34, 1.34, 20.34], [5.36, 3.08, 21.72], [2.68, 4.98, 21.72], [5.36, 5.32, 22.73], [2.68, 2.74, 22.73], [4.02, 4.03, 24.0], [1.34, 4.03, 24.0], [4.02, 1.34, 24.04], [1.34, 1.34, 24.04], [2.68, 0.05, 25.31], [0.0, 2.63, 25.31], [2.68, 2.29, 26.32], [5.36, 0.39, 26.32], [4.37, 3.75, 27.74], [1.71, 4.41, 27.72], [2.71, 2.8, 28.17], [0.08, 0.13, 28.18], [1.09, 1.89, 28.65], [3.71, 1.27, 28.77], [2.88, 3.46, 30.08], [0.22, 4.9, 30.0], [2.24, 5.15, 31.34], [4.94, 2.97, 31.31], [1.21, 3.76, 32.62], [4.03, 4.58, 32.4], [3.95, 7.09, 7.5], [1.27, 6.35, 7.51], [2.91, 5.68, 8.55], [0.22, 7.75, 8.56], [2.53, 7.49, 9.83], [5.21, 5.94, 9.83], [4.23, 9.15, 11.15], [1.54, 9.66, 11.15], [2.64, 8.05, 11.64], [5.32, 5.38, 11.64], [1.06, 6.96, 12.1], [3.74, 6.47, 12.1], [2.68, 8.45, 13.47], [5.36, 10.35, 13.47], [2.68, 10.69, 14.49], [5.36, 8.11, 14.49], [1.34, 9.4, 15.76], [4.02, 9.4, 15.76], [1.34, 6.72, 15.79], [4.02, 6.72, 15.79], [0.0, 5.43, 17.06], [2.68, 8.01, 17.06], [5.36, 7.67, 18.08], [2.68, 5.77, 18.08], [1.34, 9.4, 19.46], [4.02, 9.4, 19.46], [5.36, 8.06, 19.9], [2.68, 5.37, 19.9], [4.02, 6.72, 20.34], [1.34, 6.72, 20.34], [5.36, 8.45, 21.72], [2.68, 10.35, 21.72], [5.36, 10.69, 22.73], [2.68, 8.11, 22.73], [4.02, 9.4, 24.0], [1.34, 9.4, 24.0], [4.02, 6.72, 24.04], [1.34, 6.72, 24.04], [2.68, 5.43, 25.31], [0.0, 8.01, 25.31], [2.68, 7.67, 26.32], [5.36, 5.77, 26.32], [4.42, 8.93, 28.06], [1.79, 9.65, 27.96], [2.73, 7.98, 28.15], [0.04, 5.35, 28.15], [1.11, 6.96, 28.54], [3.8, 6.34, 28.65], [2.8, 8.23, 30.08], [4.57, 10.19, 30.89], [2.56, 0.01, 30.76], [4.99, 8.19, 30.41], [1.47, 9.27, 32.1], [4.9, 7.72, 32.64], [5.06, 4.15, 56.5], [3.56, 5.78, 56.48], [4.15, 7.27, 54.81], [2.24, 0.27, 54.54], [4.03, 2.22, 55.03], [1.67, 4.92, 54.97], [3.15, 9.07, 53.67], [0.45, 1.2, 53.49], [0.37, 6.4, 53.42], [3.05, 3.7, 53.28], [1.74, 2.4, 51.95], [4.44, 5.05, 52.0], [1.79, 7.77, 51.98], [4.49, 10.45, 52.01], [0.42, 3.72, 50.62], [3.25, 6.41, 50.51], [2.96, 1.04, 50.51], [0.42, 9.1, 50.4], [4.45, 7.77, 49.04], [1.76, 10.43, 49.03], [4.44, 2.37, 49.04], [1.76, 5.08, 49.04], [3.1, 9.1, 47.67], [0.57, 1.04, 47.56], [0.28, 6.41, 47.56], [3.11, 3.73, 47.45], [1.76, 2.39, 46.09], [4.44, 5.06, 46.09], [1.76, 7.74, 46.09], [4.45, 10.45, 46.09], [0.42, 3.72, 44.72], [3.25, 6.41, 44.61], [2.96, 1.04, 44.61], [0.42, 9.1, 44.5], [4.45, 7.77, 43.14], [1.76, 10.43, 43.14], [4.44, 2.37, 43.14], [1.76, 5.08, 43.14], [3.1, 9.1, 41.77], [0.57, 1.04, 41.66], [0.28, 6.41, 41.66], [3.11, 3.73, 41.55], [1.76, 2.39, 40.19], [4.44, 5.06, 40.19], [1.76, 7.74, 40.19], [4.45, 10.45, 40.19], [0.42, 3.72, 38.82], [3.26, 6.43, 38.72], [2.98, 1.06, 38.71], [0.46, 9.14, 38.6], [4.49, 7.8, 37.25], [1.77, 10.5, 37.19], [4.46, 2.39, 37.2], [1.75, 5.08, 37.27], [3.12, 9.11, 35.92], [0.66, 1.19, 35.69], [0.31, 6.41, 35.77], [3.13, 3.81, 35.67], [1.82, 2.62, 34.14], [4.35, 5.22, 34.21], [2.31, 7.22, 34.46], [4.53, 10.45, 34.37], [3.33, 1.34, 32.93], [0.63, 8.66, 33.24]], "relaxed_positions_A": [[3.95, 1.72, 7.5], [1.27, 0.97, 7.51], [2.91, 0.31, 8.55], [0.22, 2.38, 8.56], [2.53, 2.12, 9.83], [5.21, 0.56, 9.83], [4.23, 3.77, 11.15], [1.54, 4.29, 11.15], [2.64, 2.68, 11.64], [5.32, 0.0, 11.64], [1.06, 1.59, 12.1], [3.74, 1.1, 12.1], [2.68, 3.08, 13.47], [5.36, 4.98, 13.47], [2.68, 5.32, 14.49], [5.36, 2.74, 14.49], [1.34, 4.03, 15.76], [4.02, 4.03, 15.76], [1.34, 1.34, 15.79], [4.02, 1.34, 15.79], [0.0, 0.05, 17.06], [2.68, 2.63, 17.06], [5.36, 2.29, 18.08], [2.68, 0.39, 18.08], [1.34, 4.03, 19.46], [4.02, 4.03, 19.46], [5.36, 2.69, 19.9], [2.68, 0.0, 19.9], [4.02, 1.34, 20.34], [1.34, 1.34, 20.34], [5.36, 3.08, 21.72], [2.68, 4.98, 21.72], [5.36, 5.32, 22.73], [2.68, 2.74, 22.73], [4.02, 4.03, 24.0], [1.34, 4.03, 24.0], [4.02, 1.34, 24.04], [1.34, 1.34, 24.04], [2.68, 0.05, 25.31], [0.0, 2.63, 25.31], [2.68, 2.29, 26.32], [5.36, 0.39, 26.32], [4.34, 3.78, 27.71], [1.68, 4.39, 27.69], [2.71, 2.81, 28.16], [0.08, 0.15, 28.18], [1.1, 1.88, 28.61], [3.72, 1.28, 28.72], [2.85, 3.42, 30.05], [0.2, 4.91, 29.97], [2.23, 5.13, 31.36], [4.94, 2.93, 31.32], [1.21, 3.73, 32.6], [4.02, 4.55, 32.37], [3.95, 7.09, 7.5], [1.27, 6.35, 7.51], [2.91, 5.68, 8.55], [0.22, 7.75, 8.56], [2.53, 7.49, 9.83], [5.21, 5.94, 9.83], [4.23, 9.15, 11.15], [1.54, 9.66, 11.15], [2.64, 8.05, 11.64], [5.32, 5.38, 11.64], [1.06, 6.96, 12.1], [3.74, 6.47, 12.1], [2.68, 8.45, 13.47], [5.36, 10.35, 13.47], [2.68, 10.69, 14.49], [5.36, 8.11, 14.49], [1.34, 9.4, 15.76], [4.02, 9.4, 15.76], [1.34, 6.72, 15.79], [4.02, 6.72, 15.79], [0.0, 5.43, 17.06], [2.68, 8.01, 17.06], [5.36, 7.67, 18.08], [2.68, 5.77, 18.08], [1.34, 9.4, 19.46], [4.02, 9.4, 19.46], [5.36, 8.06, 19.9], [2.68, 5.37, 19.9], [4.02, 6.72, 20.34], [1.34, 6.72, 20.34], [5.36, 8.45, 21.72], [2.68, 10.35, 21.72], [5.36, 10.69, 22.73], [2.68, 8.11, 22.73], [4.02, 9.4, 24.0], [1.34, 9.4, 24.0], [4.02, 6.72, 24.04], [1.34, 6.72, 24.04], [2.68, 5.43, 25.31], [0.0, 8.01, 25.31], [2.68, 7.67, 26.32], [5.36, 5.77, 26.32], [4.39, 8.92, 28.02], [1.76, 9.62, 27.9], [2.72, 7.99, 28.14], [0.04, 5.35, 28.14], [1.12, 6.95, 28.51], [3.8, 6.34, 28.62], [2.79, 8.23, 30.05], [4.56, 10.19, 30.86], [2.55, 0.03, 30.79], [4.98, 8.19, 30.4], [1.49, 9.26, 32.08], [4.9, 7.74, 32.61], [5.07, 4.14, 56.51], [3.56, 5.78, 56.49], [4.15, 7.26, 54.82], [2.25, 0.26, 54.55], [4.04, 2.21, 55.04], [1.67, 4.92, 54.98], [3.15, 9.07, 53.68], [0.46, 1.2, 53.5], [0.38, 6.4, 53.43], [3.06, 3.7, 53.29], [1.75, 2.4, 51.96], [4.45, 5.05, 52.01], [1.8, 7.77, 51.99], [4.5, 10.45, 52.02], [0.43, 3.72, 50.63], [3.25, 6.41, 50.52], [2.97, 1.03, 50.52], [0.43, 9.1, 50.41], [4.45, 7.76, 49.05], [1.77, 10.43, 49.04], [4.45, 2.36, 49.05], [1.77, 5.08, 49.05], [3.11, 9.09, 47.68], [0.57, 1.04, 47.57], [0.29, 6.41, 47.57], [3.11, 3.72, 47.46], [1.77, 2.39, 46.1], [4.45, 5.05, 46.1], [1.77, 7.74, 46.1], [4.45, 10.45, 46.1], [0.43, 3.72, 44.73], [3.25, 6.41, 44.62], [2.97, 1.03, 44.62], [0.43, 9.1, 44.51], [4.45, 7.76, 43.15], [1.77, 10.43, 43.15], [4.45, 2.36, 43.15], [1.77, 5.08, 43.15], [3.11, 9.09, 41.78], [0.57, 1.04, 41.67], [0.29, 6.41, 41.67], [3.11, 3.72, 41.56], [1.77, 2.39, 40.2], [4.45, 5.05, 40.2], [1.77, 7.74, 40.2], [4.45, 10.45, 40.2], [0.43, 3.72, 38.83], [3.27, 6.43, 38.71], [2.98, 1.05, 38.71], [0.46, 9.13, 38.61], [4.5, 7.79, 37.25], [1.77, 10.48, 37.21], [4.46, 2.39, 37.22], [1.73, 5.09, 37.28], [3.11, 9.08, 35.91], [0.66, 1.18, 35.71], [0.31, 6.4, 35.74], [3.13, 3.81, 35.67], [1.82, 2.6, 34.18], [4.33, 5.21, 34.21], [2.32, 7.2, 34.43], [4.55, 10.43, 34.41], [3.34, 1.32, 32.94], [0.65, 8.67, 33.24]], "largest_force_eV_per_A": 0.056}, "notes_on_the_results": {"known_limit": "Our DFT code often warns that a k-mesh, which is shifted off Γ, lacks the crystal's symmetry. For 107 bulk crystals with that warning, the HSE06 gaps were within 0.1 eV of VASP's. Its effect on the slabs is untested. ", "warnings": ["The slab of Bi₂TeO₆ carries a field, by which its levels are put 0.29 eV lower at the interface than in its middle. The values are less sure for that.", "Bi₂TeO₆'s bare levels, and so the dipole, are those of its partly filled plane, and may be far from a real surface's. So may the line-up, where the crystals hardly bond.", "ZnSnP₂'s bare levels, and so the dipole, are those of its partly filled plane, and may be far from a real surface's. So may the line-up, where the crystals hardly bond.", "The joined cell has rearranged, moving an atom of O in Bi₂TeO₆ by 1.9 Å, and another search could end elsewhere.", "The crystals have begun to react or mix, and the values include that. These atoms have lost at least half of their shortest bonds to their own crystal, and are bonded to the other: 1 O of Bi₂TeO₆ (from Bi to P)."]}, "run_times": ["structure search with the learned potential PET-MAD and D3 (172 atoms): 906 s on 16 vCPUs (AMD EPYC).", "r²SCAN+rVV10 potentials and edges of a bulk crystal in our DFT code, 2 runs (8 to 18 atoms): 7 to 8 s each on 16 vCPUs (AMD EPYC).", "HSE06 band edges of a bulk crystal in our DFT code, 2 runs (8 to 18 atoms): 9 to 26 s each on 16 vCPUs (AMD EPYC, Intel Xeon).", "r²SCAN+rVV10 relaxation of a slab in our DFT code, 3 runs (64 to 172 atoms): 96 to 994 s each on 16 vCPUs (Intel Xeon).", "r²SCAN+rVV10 single point of a slab in our DFT code, 3 runs (64 to 172 atoms): 62 to 268 s each on 16 vCPUs (Intel Xeon)."]}